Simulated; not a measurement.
{"series": "Ordered monolayers: R = undecyl; bare monoclinic HfO₂(001); 2.53 molecules per nm²", "what_changes": "the head", "about": "These values are gathered from the members' own records, and the series may have further members that aren't given here. A pair of members is compared in the methods that have both. The methods disagree on it if two put it in opposite orders, each by more than any stated margin, and it's otherwise too close to tell if one is within that margin. Signs are counted likewise. A percentage is null where the mean size is within the margin. Agreement between methods doesn't show that they're right.", "quantities": [{"quantity": "the energy of the equation, per molecule, in eV", "methods_and_checks": ["Plane-wave PAW DFT in VASP 6.6.1, at 0 K with no vibrations. rev-vdW-DF2 relaxed the structures, and r²SCAN+rVV10, optB88-vdW and BEEF-vdW are single points on those. These calculations missed our marks against measured monolayers, as their changes of work function are off by 69 to 87%, mostly too negative, and their energies are unchecked. A second, harder search of 55 random layers found a packing over 0.1 eV lower for 3 of them, by up to 0.3 eV (16%). It moved their changes of work function, which depend strongly on the packing, by about 0.14 eV (12%) on average, and by up to 1.6 eV."], "members": [{"member": "R–COOH → RCOO* + H*", "note": "One of the face's O has moved by 2.1 Å under the layer, and the values include that change of the face.", "rev-vdW-DF2": -3.23, "r²SCAN+rVV10": -3.54, "optB88-vdW": -3.71, "BEEF-vdW": -2.68}, {"member": "R–PO(OH)₂ → RPO₃H* + H*", "note": "Protons moved as it relaxed. In each cell the molecules have given 4 to the face, where by the equation they give 2. The values are of the relaxed structure. One of the face's O has moved by 2.8 Å under the layer, and the values include that change of the face.", "rev-vdW-DF2": -4.43, "r²SCAN+rVV10": -4.91, "optB88-vdW": -4.91, "BEEF-vdW": -3.5}, {"member": "R–SH → RS* + H*", "note": "One of the face's O has moved by 2.0 Å under the layer, and the values include that change of the face.", "rev-vdW-DF2": -2.27, "r²SCAN+rVV10": -2.51, "optB88-vdW": -2.7, "BEEF-vdW": -1.75}], "agreement": {"margin": 0.1, "all methods": {"on_each_member's_sign": {"agree": 3, "disagree": 0}, "on_each_pair's_order": {"agree": 3, "disagree": 0}}, "r²SCAN+rVV10 against rev-vdW-DF2": {"on_each_member's_sign": {"agree": 3, "disagree": 0}, "on_each_pair's_order": {"agree": 3, "disagree": 0}, "mean_difference": -0.343, "mean_absolute_difference_as_percent_of_the_mean_size": 10.4, "mean_absolute_difference_in_changes_between_members_as_percent_of_their_mean_size": 11.1}, "optB88-vdW against rev-vdW-DF2": {"on_each_member's_sign": {"agree": 3, "disagree": 0}, "on_each_pair's_order": {"agree": 3, "disagree": 0}, "mean_difference": -0.463, "mean_absolute_difference_as_percent_of_the_mean_size": 14.0, "mean_absolute_difference_in_changes_between_members_as_percent_of_their_mean_size": 2.3}, "BEEF-vdW against rev-vdW-DF2": {"on_each_member's_sign": {"agree": 3, "disagree": 0}, "on_each_pair's_order": {"agree": 3, "disagree": 0}, "mean_difference": 0.667, "mean_absolute_difference_as_percent_of_the_mean_size": 20.1, "mean_absolute_difference_in_changes_between_members_as_percent_of_their_mean_size": 19.0}}}, {"quantity": "the change of work function, in eV", "methods_and_checks": ["Plane-wave PAW DFT in VASP 6.6.1, at 0 K with no vibrations. rev-vdW-DF2 relaxed the structures, and r²SCAN+rVV10, optB88-vdW and BEEF-vdW are single points on those. These calculations missed our marks against measured monolayers, as their changes of work function are off by 69 to 87%, mostly too negative, and their energies are unchecked. A second, harder search of 55 random layers found a packing over 0.1 eV lower for 3 of them, by up to 0.3 eV (16%). It moved their changes of work function, which depend strongly on the packing, by about 0.14 eV (12%) on average, and by up to 1.6 eV."], "members": [{"member": "R–COOH → RCOO* + H*", "note": "One of the face's O has moved by 2.1 Å under the layer, and the values include that change of the face.", "rev-vdW-DF2": -2.06, "r²SCAN+rVV10": -2.09, "optB88-vdW": -2.06, "BEEF-vdW": -2.01}, {"member": "R–PO(OH)₂ → RPO₃H* + H*", "note": "Protons moved as it relaxed. In each cell the molecules have given 4 to the face, where by the equation they give 2. The values are of the relaxed structure. One of the face's O has moved by 2.8 Å under the layer, and the values include that change of the face.", "rev-vdW-DF2": -2.32, "r²SCAN+rVV10": -2.33, "optB88-vdW": -2.32, "BEEF-vdW": -2.25}, {"member": "R–SH → RS* + H*", "note": "One of the face's O has moved by 2.0 Å under the layer, and the values include that change of the face.", "rev-vdW-DF2": -0.84, "r²SCAN+rVV10": -0.81, "optB88-vdW": -0.84, "BEEF-vdW": -0.78}], "agreement": {"margin": 0.3, "all methods": {"on_each_member's_sign": {"agree": 3, "disagree": 0}, "on_each_pair's_order": {"agree": 2, "disagree": 0, "too_close_to_tell": 1}}, "r²SCAN+rVV10 against rev-vdW-DF2": {"on_each_member's_sign": {"agree": 3, "disagree": 0}, "on_each_pair's_order": {"agree": 2, "disagree": 0, "too_close_to_tell": 1}, "mean_difference": -0.00333, "mean_absolute_difference_as_percent_of_the_mean_size": 1.3, "mean_absolute_difference_in_changes_between_members_as_percent_of_their_mean_size": 4.1}, "optB88-vdW against rev-vdW-DF2": {"on_each_member's_sign": {"agree": 3, "disagree": 0}, "on_each_pair's_order": {"agree": 2, "disagree": 0, "too_close_to_tell": 1}, "mean_difference": 0.0, "mean_absolute_difference_as_percent_of_the_mean_size": 0.0, "mean_absolute_difference_in_changes_between_members_as_percent_of_their_mean_size": 0.0}, "BEEF-vdW against rev-vdW-DF2": {"on_each_member's_sign": {"agree": 3, "disagree": 0}, "on_each_pair's_order": {"agree": 2, "disagree": 0, "too_close_to_tell": 1}, "mean_difference": 0.06, "mean_absolute_difference_as_percent_of_the_mean_size": 3.4, "mean_absolute_difference_in_changes_between_members_as_percent_of_their_mean_size": 1.4}}}]}